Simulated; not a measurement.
{"formula": "La8Al3Ge9", "space_group": "C2/m", "property": "plasma frequency and Fermi velocity", "method": {"name": "r²SCAN", "program": "The DFT code and BoltzTraP2 26.3.1", "known_error": "In our tests on 28 metals, its plasma frequencies missed the measured ones by 13% in the median and were mostly too high, most of all in the magnets Fe and FeSn, at 1.7 and 2.6 times the measured."}, "notes": ["BoltzTraP2 interpolated the bands from 7229 irreducible k-points. The sums over the Fermi surface are at 300 K, without spin–orbit coupling. The plasma frequency is Drude's, unscreened. All electrons are taken to have one mean free path λ, which isn't calculated. Correlations that make electrons heavier are left out.", "These are the figures of the magnetic order that is given, and can change much with that order."], "caution": "The crystal's structure or ground state is in some doubt; see the notes after the results.", "structure": {"cell": {"a": 11.195, "b": 4.298, "c": 20.75, "beta": 97.11}, "sites": [["La", "4i", 0.04, 0, 0.1761], ["La", "4i", 0.1947, 0, 0.5702], ["La", "4i", 0.2775, 0, 0.9275], ["La", "4i", 0.4839, 0, 0.3212], ["Al", "2a", 0, 0, 0], ["Al", "4i", 0.2419, 0, 0.7524], ["Ge", "2d", 0, 0.5, 0.5], ["Ge", "4i", 0.0901, 0, 0.4231], ["Ge", "4i", 0.1982, 0, 0.3172], ["Ge", "4i", 0.3288, 0, 0.18], ["Ge", "4i", 0.4347, 0, 0.0682]], "relaxed_in": "r²SCAN", "starting_structure": "a guess, made by putting other elements into another crystal's structure, and relaxing or resizing it with learned potentials"}, "values": {"plasma_frequency_eV": 2.42, "rms_fermi_velocity_1e5_m_per_s": 3.76, "resistivity_times_mean_free_path_1e-16_ohm_m2": 35.2, "lowest_plasma_frequency_eV": 1.83, "highest_plasma_frequency_eV": 3.11, "resistivity_times_mean_free_path_along_best_axis_1e-16_ohm_m2": 23.3, "resistivity_times_mean_free_path_along_worst_axis_1e-16_ohm_m2": 50.6, "spin_polarisation_of_current_percent": 8}, "ground_state": {"method": "r²SCAN", "program": "dft", "energy_above_hull_meV_per_atom": 72, "magnetic_order": "ferromagnetic"}, "notes_on_the_results": {"notes": ["The plasma frequency is 3.11 eV at 3° from [10−1], 2.15 along b and 1.83 at 30° from the normal to the bc plane, with a root mean square of 2.42.", "The resistivity times λ is 23.3 × 10⁻¹⁶ Ω m² at 5° from [10−1], 44.2 along b and 50.6 at 28° from [101], with a harmonic mean of 35.2.", "The mean plasma frequency is 1.79 eV for the majority spin and 1.64 eV for the minority spin, which add in squares. In these sums the two spins have 0.19 and 0.20 states per eV and atom, with root-mean-square velocities of 3.95 and 3.56 × 10⁵ m/s. With one relaxation time, the current's spin polarisation is 8%, in favour of the majority spin.", "The remaining notes are on the crystal's structure and ground state.", "DFT often gives a metal weak moments that the real one lacks, so this one's may not be real."]}, "run_times": {"this_property": ["r²SCAN single point with band energies, 25 runs (20 atoms, 192 k-points, spin-polarised): from 76 s (bands at 138 k-points) to 8.2 min (bands at 657 k-points) on 16 vCPUs, summing to 1.8 h.", "BoltzTraP2, band interpolation and Boltzmann transport, 5 runs (20 atoms, 20 bands): from 3 s (60 irreducible k-points) to 27 s (2,430 irreducible k-points) on 4 vCPUs (Intel Xeon), summing to 45 s.", "BoltzTraP2, band interpolation and Boltzmann transport (20 atoms, 20 bands, 7,229 irreducible k-points): 2.2 min on 32 vCPUs (AMD EPYC).", "Together these used 30 vCPU-hours."]}}